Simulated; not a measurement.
{"formula": "Ca2GeB2O7", "space_group": "P-42_1m", "property": "elastic stiffness", "method": {"name": "r²SCAN, from the stresses under strains of about 1% with the atoms relaxed, at 0 K", "program": "dft", "known_error": "In our tests of r²SCAN on semiconductors and insulators without moments, the bulk modulus was typically 6% from the measured one (167 crystals), and the shear modulus 4%, mostly too high (57)."}, "notes": ["The constants are the independent ones, in Voigt's notation, with x along a and y in the plane of a and b.", "The first three moduli are a polycrystal's, as Hill's means of Reuss's and Voigt's bounds, and they give the sound speeds and the Debye temperature. The hydrostatic bulk modulus is a single crystal's, in the limit of zero pressure. The minimum conductivity is Cahill's estimate of what vibrations alone would carry in the same solid fully disordered, at high temperature, and isn't the crystal's.", "An elastically stable crystal can still have unstable vibrations.", "The remaining notes are on the crystal's structure and ground state.", "The gap in r²SCAN is typically 20 to 30% too narrow, by our tests."], "structure": {"cell": {"a": 7.247, "c": 4.814}, "sites": [["Ca", "4e", 0.1595, 0.6595, 0.4907], ["Ge", "2a", 0, 0, 0], ["B", "4e", 0.3687, 0.8687, 0.0459], ["O", "2c", 0, 0.5, 0.838], ["O", "4e", 0.355, 0.855, 0.76], ["O", "8f", 0.0792, 0.1851, 0.7978]], "relaxed_in": "r²SCAN", "starting_structure": "a guess, made by putting other elements into another crystal's structure, and relaxing or resizing it with learned potentials"}, "values": {"bulk_modulus_GPa": 145, "shear_modulus_GPa": 83.9, "young_modulus_GPa": 211, "poisson_ratio": 0.26, "elastically_stable": true, "elastic_constants_GPa": {"C11": 283, "C12": 109, "C13": 74.0, "C33": 236, "C44": 71.5, "C66": 100}, "density_g_per_cm3": 3.76, "hydrostatic_bulk_modulus_GPa": 143, "bulk_modulus_bounds_GPa": [143, 146], "shear_modulus_bounds_GPa": [83.0, 84.9], "universal_anisotropy_index": 0.13, "bulk_over_shear_modulus": 1.72, "young_moduli_along_x_y_z_GPa": [231, 231, 208], "linear_compressibilities_along_x_y_z_per_TPa": [1.99, 1.99, 2.99], "longitudinal_sound_speed_km_per_s": 8.26, "transverse_sound_speed_km_per_s": 4.72, "mean_sound_speed_km_per_s": 5.25, "debye_temperature_K": 713, "minimum_lattice_thermal_conductivity_W_per_m_K": 2.1}, "ground_state": {"method": "r²SCAN", "program": "dft", "energy_above_hull_meV_per_atom": 0, "magnetic_order": "none"}, "run_times": {"this_property": ["r²SCAN relaxation in a fixed cell for the elastic constants, 4 runs (24 atoms, 72 k-points, 5 steps): 20 to 26 s each on 16 vCPUs (AMD EPYC), summing to 90 s."]}}